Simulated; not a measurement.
{"formula": "Lu15ZrO24", "space_group": "C2", "property": "magnetic ground state among collinear orders", "method": {"name": "r²SCAN", "program": "dft", "known_error": "On oxides and halides that come out as metals without a U in our tests, it told rightly whether a magnet has a net moment or is an antiferromagnet in 25 of 44, and gave moments to 32 of 38 that have no magnetic order. Its competing phases and elements may have used one too. Put on one zero, their energies agreed within 0.13 meV per atom in nine of ten, but about one magnetic run in fifty ended in another state."}, "structure": {"cell": {"a": 14.604, "b": 10.359, "c": 10.33, "beta": 134.75}, "sites": [["Lu", "2a", 0, 0, 0], ["Lu", "2a", 0, 0.498, 0], ["Lu", "2b", 0, 0.4358, 0.5], ["Lu", "4c", 0.0308, 0.2155, 0.2829], ["Lu", "4c", 0.0311, 0.7176, 0.7809], ["Lu", "4c", 0.2493, 0.2166, 0.2505], ["Lu", "4c", 0.2489, 0.4664, 0.4666], ["Lu", "4c", 0.2512, 0.2185, 0.7536], ["Lu", "4c", 0.2509, 0.4696, 0.9703], ["Zr", "2b", 0, 0.9371, 0.5], ["O", "4c", 0.1078, 0.0836, 0.519], ["O", "4c", 0.1081, 0.3463, 0.2075], ["O", "4c", 0.1093, 0.5885, 0.7071], ["O", "4c", 0.1082, 0.8478, 0.008], ["O", "4c", 0.1164, 0.8184, 0.4794], ["O", "4c", 0.1207, 0.1213, 0.9813], ["O", "4c", 0.121, 0.3175, 0.7638], ["O", "4c", 0.1219, 0.6202, 0.265], ["O", "4c", 0.1485, 0.8632, 0.7721], ["O", "4c", 0.1498, 0.5767, 0.0199], ["O", "4c", 0.1519, 0.0756, 0.2842], ["O", "4c", 0.1522, 0.3563, 0.5225]], "relaxed_in": "r²SCAN", "starting_structure": "a guess, made by putting other elements into another crystal's structure, and relaxing or resizing it with learned potentials"}, "values": {"magnetic_order": "none", "kind_of_order_is_decided_in_this_method": true, "net_moment_μB_per_formula_unit": 0.0}, "ground_state": {"method": "r²SCAN", "program": "dft", "energy_above_hull_meV_per_atom": 31}, "notes_on_the_results": {"notes": ["No lower state came from starting with parallel spins.", "The ground state's Fermi level lies about 0.7 eV above a gap of about 4.0 eV, with 1 electron between them for every 40 atoms."]}}